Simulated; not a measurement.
{"formula": "NbPo2", "space_group": "R3m", "property": "orbital make-up of the electronic states", "method": {"name": "r²SCAN+rVV10, with Löwdin's projections of the states", "program": "our DFT code", "known_error": "In our tests on 61 crystals, our DFT code and VASP agreed within 0.05 eV on a centre and 1 point on a share nine times in ten, but another choice of orbitals often changes a share by 10 to 60% of itself, and typically moves a centre by 0.1 eV, or by 0.3 for an early metal's d and 0.7 for a metal's p."}, "notes": ["Our DFT code projects the states on free atoms' orbitals, made orthogonal by Löwdin's method, and our own script averages over energy, so counts and shares are approximate.", "A shell's centre is the mean energy of the middle 80% of its filled states, over all its element's atoms, and its marks are the means around their 10% and 90% points. Its count includes its share of the bonds, so a formally empty shell has one too.", "Energies are from the Fermi level, and states are counted down to −17 eV. A shell may have gaps between its marks, so its centre is a mean and needn't be a level. Weight in a distant band can pull a mark far out, and the centre too.", "Densities of states are of both spins, and are converged to about 5%, except beside narrow peaks and in dips. Those at the Fermi level are averaged over about 0.1 eV, so beside a steep edge they take in its tail.", "The rest of the states lies in shells that aren't named, such as most elements' outer s, or in no orbital, as between the atoms. Most metals' empty p shells aren't projected on, so their neighbours' counts and shares take in part of that weight.", "These states are calculated without spin–orbit coupling, which would split Po 6p.", "The remaining notes are on the crystal's structure and ground state.", "Nearly all the compounds of Po from which the hull is built are copies of like elements' compounds, so a missing competing phase is likelier than usual.", "r²SCAN+rVV10 can give a metal moments that are too large, or that the real one lacks, and can choose the wrong order."], "caution": "The crystal's structure or ground state is in some doubt; see the notes after the results.", "values": {"filled_shells": {"Nb 4d": {"electrons_per_atom": 4.2, "centre_eV": -2.09, "lower_mark_eV": -5.8, "upper_mark_eV": -0.6}, "Po 6p": {"electrons_per_atom": 4.2, "centre_eV": -2.72, "lower_mark_eV": -4.6, "upper_mark_eV": -0.9}}, "states_at_the_fermi_level_per_eV_per_atom": 0.22, "mean_states_per_eV_per_atom_in_ranges_from_the_fermi_level": {"−1.5 to 0 eV": 0.85, "−0.3 to 0 eV": 0.17, "0 to 0.3 eV": 0.46, "0 to 1.5 eV": 0.44}, "shares_at_the_fermi_level_percent": {"Nb 4d": 64, "Po 6p": 29, "the rest": 8}, "states_at_the_fermi_level_per_eV_per_atom_of_its_element": {"Nb 4d": 0.42, "Po 6p": 0.093}}, "structure": {"cell": {"a": 3.807, "c": 21.643}, "sites": [["Nb", "3a", 0, 0, 0], ["Po", "3a", 0, 0, 0.2458], ["Po", "3a", 0, 0, 0.4212]], "relaxed_in": "r²SCAN+rVV10", "starting_structure": "a guess, made by putting other elements into another crystal's structure, with its cell estimated from like compounds, by learned potentials and a fit to DFT's volumes"}, "ground_state": {"method": "r²SCAN+rVV10", "program": "our DFT code", "energy_above_hull_meV_per_atom": 20, "magnetic_order": "ferromagnetic", "kind_of_order_is_decided_in_this_method": false}, "notes_on_the_results": {"notes": ["Within 1.5 eV of the Fermi level the density of states, per eV and atom and averaged over about 0.1 eV, is highest (1.45) at the lower end of that range. Within 1.5 eV of the Fermi level it is lowest (0.14) at −0.10 eV.", "The remaining notes are on the crystal's structure and ground state.", "The crystal lies 20 meV per atom above another structure of this formula, one built by analogy with a form of NbTe₂, in space group C2/m.", "The magnetic order is undecided, since the lowest states are too close to rank with confidence.", "Spin–orbit coupling takes the ground state's density of states at the Fermi level from 0.22 to 0.44 per eV per atom."]}, "run_times": {"this_property": ["Our DFT code, r²SCAN+rVV10 single point with density of states (3 atoms, 11×11×11 k-mesh, 20×20×20 k-mesh for the density of states, spin-polarised): 33 s on 16 vCPUs (AMD EPYC)."]}}